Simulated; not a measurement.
{"material": "Pm-3m BaSnO₃(100) on Fm-3m CaO(100)", "family": "junctions of semiconductors and insulators", "design": {"substrate": "CaO", "film": "BaSnO3", "fit": 1}, "method": "One abrupt interface between two stoichiometric slabs in vacuum, at 0 K, with the film strained to the substrate. Indices are on the axes of each space group's standard setting. Each crystal was relaxed beforehand in r²SCAN+rVV10 in VASP. The learned potential PET-MAD ranked its faces and endings, and with D3 chose the arrangement, and but for magnetic metals and some other magnets set the film's thinning and inner displacements and each slab's far face, which DFT holds as they are. r²SCAN+rVV10 in our DFT code (PAW, 480 eV, dipole correction) relaxed up to 6 Å on each side of the interface, and the same atoms of each slab alone, for up to three pairs of endings. The values are those of the pair with the highest work of separation less the cost of its two cuts, which is the potential's less what the bare slabs gain in DFT. Band edges are those of the unstrained bulk crystals in HSE06, plus any spin–orbit shift from r²SCAN in VASP, lined up by the atoms' potentials in each slab's middle, and followed to the interface along any field there.", "check_against_measurements": {"summary": "The valence offsets were compared with published measurements on 103 pairs, whatever face was measured, and the conduction offsets on 40, many of them derived from measured gaps. They were 0.91 and 0.93 eV off (root mean square). Half of the valence offsets were within 0.38 eV, but 19 missed by over 1 eV, and the worst by 3.9 eV. Sorted afterwards, those with a face that is said to be made neutral by a partly filled plane, or with a warning of a field, did no better than predicting no change, and those with a gap of over 6 eV were about 1.2 eV off. The work and the dipole are unchecked. About a fifth of the library was added after this comparison: most of its magnets, ordered alloys and semimetals, every crystal of over 24 atoms, and those with Pr, Nd or a noble gas.", "properties": {"valence offset": {"bar": "missed, with a mean error in a change of 0.92 eV, against a bar of 0.35 and 1.76 for predicting no change", "least_change_taken_as_resolved": "0.95 eV"}, "conduction offset": {"bar": "missed, with a mean error in a change of 0.70 eV, against a bar of 0.35 and 1.42 for predicting no change", "least_change_taken_as_resolved": "0.95 eV"}}}, "known_limit": "Our DFT code often warns that a k-mesh, which is shifted off Γ, lacks the crystal's symmetry. For 107 bulk crystals with that warning, the HSE06 gaps were within 0.1 eV of VASP's. Its effect on the slabs is untested.", "warnings": ["Nothing tests how far the two crystals would react in time, or whether this interface could be grown. Other faces, endings or oxygen contents can give very different values."], "caution": "Some of these results are doubtful; see the notes after them.", "substrate": {"formula": "CaO", "space_group": "Fm-3m", "lattice_lengths_A": [4.793, 4.793, 4.793], "face": "(100)", "cells_in_the_ending": 1, "outer_planes_before_relaxing": "CaO, CaO at 2.4 Å", "on_the_relaxed_bare_face": "each element's outermost atom lies at a depth of 0.0 Å for Ca and 0.0 Å for O", "hse06_gap_eV": 5.31, "r2scan_rvv10_gap_without_spin_orbit_coupling_eV": 4.16, "spin_orbit_coupling_included": false, "bare_ionisation_energy_eV": 5.2, "bare_electron_affinity_eV": -0.12}, "film": {"formula": "BaSnO3", "space_group": "Pm-3m", "lattice_lengths_A": [4.123, 4.123, 4.123], "face": "(100)", "cells_in_the_ending": 1, "outer_planes_before_relaxing": "SnO₂, BaO at 2.1 Å", "on_the_relaxed_bare_face": "each element's outermost atom lies at a depth of 0.0 Å for Sn, 0.0 Å for O and 1.9 Å for Ba", "note": "The lattice lengths are the unstrained crystal's, and the bare levels the strained film's.", "hse06_gap_eV": 2.58, "r2scan_rvv10_gap_without_spin_orbit_coupling_eV": 1.63, "spin_orbit_coupling_included": true, "bare_ionisation_energy_eV": 7.11, "bare_electron_affinity_eV": 4.53}, "fit": "5 cells of BaSnO₃(100) on 8 of CaO(100), with [02-1] along [001], in 91.9 Å² and 253 atoms; the film is strained by +4.0% and +4.0% in the plane and −1.9% along its normal", "values": {"valence_offset_eV": -0.67, "conduction_offset_eV": -3.4, "work_of_separation_J_per_m2": 1.45, "shortest_distance_across_A": 2.09, "interface_dipole_eV": 1.24, "alignment": "staggered (type II), with the lower conduction edge in BaSnO₃ and the higher valence edge in CaO"}, "standard_errors": {}, "definitions": {"valence_offset_eV": "The film's valence edge less the substrate's.", "conduction_offset_eV": "The film's conduction edge less the substrate's.", "work_of_separation_J_per_m2": "The energy to part the interface into two relaxed slabs, with the film still strained.", "shortest_distance_across_A": "The shortest distance between an atom of the substrate and one of the film.", "interface_dipole_eV": "How far joining raises the film's levels against the substrate's, from where a common vacuum level puts them."}, "search": ["the learned potential PET-MAD, with D3's dispersion, relaxed 32 placings of 2 pairs of endings, and has a work of separation of 1.60 J/m² for this one", "CaO ends, before relaxing and in one cell of its face, in CaO, CaO at 2.4 Å", "BaSnO₃ ends, before relaxing and in one cell of its face, in SnO₂, BaO at 2.1 Å"], "other_endings": ["in the same DFT with BaSnO₃ ending in BaO, SnO₂ at 2.1 Å, which ranks 0.87 J/m² behind: valence offset −0.47 eV, conduction offset −3.20 eV, dipole −0.51 eV and work of separation 0.57 J/m², with a bare ionisation energy of 5.16 eV for BaSnO₃ and O–Ca nearest across (its joined cell's furthest atom, of Ba, moved 0.30 Å; less sure, for a field in a slab and states deep in a bare slab's gap)"], "bonding": "shortest distance across 2.09 Å (Sn–O, the film's atom first); contacts within 1.17 times their covalent radii and 0.7 Å of both atoms' shortest: Sn–O 4.4 per nm² at 2.09–2.16 Å, O–Ca 10.9 per nm² at 2.36–2.65 Å, Sn–Ca 1.1 per nm² at 2.97 Å", "structure": {"cell_A": [[6.778, 6.778, 0.0], [-6.778, 6.778, 0.0], [0.0, 0.0, 50.4]], "symbols": "Ca O Ca O Ca O Ca O Ca O Ca O Ca O Ca O Ca O Ca O Ca O Ca O Ca O Ca O Ca O Ca O Ca O Ca O Ca O Ca O Ca O Ca O Ca O Ca O Ca O Ca O Ca O Ca O Ca O Ca O Ca O Ca O Ca O Ca O Ca O Ca O Ca O Ca O Ca O Ca O Ca O Ca O Ca O Ca O Ca O Ca O Ca O Ca O Ca O Ca O Ca O Ca O Ca O Ca O Ca O Ca O Ca O Ca O Ca O Ca O Ca O Ca O Ca O Ca O Ba O Sn O O Ba O Sn O O Ba O Sn O O Ba O Sn O O Ba O Sn O O Ba O Sn O O Ba O Sn O O Ba O Sn O O Ba O Sn O O Ba O Sn O O Ba O Sn O O Ba O Sn O O Ba O Sn O O Ba O Sn O O Ba O Sn O O Ba O Sn O O Ba O Sn O O Ba O Sn O O Ba O Sn O O Ba O Sn O O Ba O Sn O O Ba O Sn O O Ba O Sn O O Ba O Sn O O Ba O Sn O O", "substrate_atoms": 128, "positions_from_the_learned_potential_A": [[-1.69, 5.08, 6.51], [3.39, 10.16, 6.54], [3.39, 10.17, 8.88], [-1.7, 5.08, 8.89], [-1.69, 5.08, 11.27], [-3.39, 3.39, 11.27], [-3.39, 3.39, 13.66], [-1.69, 5.08, 13.66], [-1.69, 5.08, 16.06], [-3.39, 3.39, 16.06], [-3.39, 3.39, 18.46], [-1.69, 5.08, 18.46], [-1.71, 5.12, 20.76], [3.32, 10.11, 20.85], [-3.18, 3.33, 23.23], [-1.78, 5.07, 22.94], [-1.69, 8.47, 6.51], [-3.39, 6.78, 6.54], [-3.39, 6.78, 8.88], [-1.7, 8.47, 8.89], [-1.69, 8.47, 11.27], [-3.39, 6.78, 11.27], [-3.39, 6.78, 13.66], [-1.69, 8.47, 13.66], [-1.69, 8.47, 16.06], [-3.39, 6.78, 16.06], [-3.39, 6.78, 18.46], [-1.69, 8.47, 18.46], [-1.71, 8.52, 20.99], [-3.41, 6.77, 20.82], [-3.42, 6.74, 23.22], [-1.99, 8.56, 23.57], [-5.08, 8.47, 6.51], [-0.0, 13.55, 6.54], [0.0, 13.56, 8.88], [1.69, 1.69, 8.89], [1.69, 1.69, 11.27], [0.0, 0.0, 11.27], [-0.0, 0.0, 13.66], [1.69, 1.69, 13.66], [1.69, 1.69, 16.06], [0.0, 0.0, 16.06], [-0.0, 0.0, 18.46], [1.69, 1.69, 18.46], [-5.04, 8.47, 20.8], [0.02, 13.49, 20.86], [0.12, 0.27, 23.53], [1.67, 1.73, 22.99], [1.7, 5.08, 6.51], [-0.0, 3.39, 6.54], [0.0, 3.39, 8.88], [1.69, 5.08, 8.89], [1.69, 5.08, 11.27], [0.0, 3.39, 11.27], [0.0, 3.39, 13.66], [1.69, 5.08, 13.66], [1.69, 5.08, 16.06], [0.0, 3.39, 16.06], [-0.0, 3.39, 18.46], [1.69, 5.08, 18.46], [1.74, 5.11, 20.77], [0.01, 3.41, 20.69], [0.09, 3.48, 22.94], [1.77, 5.16, 22.95], [1.7, 8.47, 6.51], [-0.0, 6.78, 6.54], [0.0, 6.78, 8.88], [1.69, 8.47, 8.89], [1.69, 8.47, 11.27], [0.0, 6.78, 11.27], [-0.0, 6.78, 13.66], [1.69, 8.47, 13.66], [1.69, 8.47, 16.06], [0.0, 6.78, 16.06], [-0.0, 6.78, 18.46], [1.69, 8.47, 18.46], [1.62, 8.46, 20.92], [-0.04, 6.84, 20.83], [-0.13, 6.43, 23.51], [1.57, 8.17, 23.62], [1.7, 11.86, 6.51], [-0.0, 10.16, 6.54], [0.0, 10.17, 8.88], [1.69, 11.86, 8.89], [1.69, 11.86, 11.27], [-0.0, 10.17, 11.27], [-0.0, 10.17, 13.66], [1.69, 11.86, 13.66], [-5.08, 5.08, 16.06], [-0.0, 10.17, 16.06], [-0.0, 10.17, 18.46], [1.69, 11.86, 18.46], [1.67, 11.82, 20.93], [-0.01, 10.17, 20.94], [-0.08, 10.18, 23.98], [-4.86, 4.87, 23.59], [-1.69, 11.86, 6.51], [-3.39, 10.16, 6.54], [-3.39, 10.17, 8.88], [5.08, 5.08, 8.89], [5.08, 5.08, 11.27], [3.39, 3.39, 11.27], [3.39, 3.39, 13.66], [5.08, 5.08, 13.66], [5.08, 5.08, 16.06], [3.39, 3.39, 16.06], [3.39, 3.39, 18.46], [5.08, 5.08, 18.46], [-1.66, 11.85, 20.94], [-3.32, 10.2, 20.79], [3.03, 3.44, 23.67], [5.21, 5.43, 23.66], [5.08, 8.47, 6.51], [3.39, 6.78, 6.54], [3.39, 6.78, 8.88], [5.08, 8.47, 8.89], [5.08, 8.47, 11.27], [3.39, 6.78, 11.27], [3.39, 6.78, 13.66], [5.08, 8.47, 13.66], [-1.69, 1.69, 16.06], [3.39, 6.78, 16.06], [3.39, 6.78, 18.46], [5.08, 8.47, 18.46], [-1.66, 1.67, 20.82], [3.42, 6.82, 20.84], [3.37, 6.77, 23.22], [-1.54, 1.82, 23.09], [-5.54, 7.27, 43.7], [-4.19, 4.55, 43.89], [-4.19, 4.55, 41.89], [-3.51, 6.58, 41.86], [0.56, 12.0, 41.86], [-5.54, 7.26, 39.81], [-4.18, 4.55, 39.86], [-4.18, 4.55, 37.84], [-3.51, 6.59, 37.84], [0.56, 12.01, 37.84], [-5.54, 7.26, 35.82], [-4.18, 4.55, 35.82], [-4.18, 4.55, 33.79], [-3.51, 6.59, 33.79], [0.56, 12.01, 33.79], [-5.54, 7.26, 31.77], [-4.18, 4.55, 31.77], [-4.19, 4.61, 29.75], [-3.49, 6.61, 29.8], [0.53, 12.03, 29.72], [-5.43, 7.4, 27.63], [-4.14, 4.76, 27.74], [-4.39, 4.76, 25.71], [-3.29, 6.5, 25.59], [0.49, 12.31, 25.81], [-1.48, 5.91, 43.7], [-0.12, 3.19, 43.89], [-0.12, 3.2, 41.89], [0.56, 5.23, 41.86], [-2.15, 3.87, 41.86], [-1.48, 5.91, 39.81], [-0.12, 3.2, 39.86], [-0.12, 3.2, 37.84], [0.56, 5.23, 37.84], [-2.15, 3.87, 37.84], [-1.47, 5.91, 35.82], [-0.12, 3.2, 35.82], [-0.12, 3.2, 33.79], [0.56, 5.23, 33.79], [-2.15, 3.87, 33.79], [-1.47, 5.91, 31.77], [-0.12, 3.2, 31.77], [-0.13, 3.19, 29.75], [0.57, 5.2, 29.66], [-2.16, 3.87, 29.74], [-1.45, 5.9, 27.77], [-0.25, 3.19, 27.68], [-0.8, 2.97, 25.76], [0.23, 4.43, 25.07], [-2.74, 3.45, 25.61], [-0.12, 9.98, 43.7], [1.24, 7.26, 43.89], [1.24, 7.26, 41.89], [1.91, 9.3, 41.86], [-0.8, 7.94, 41.86], [-0.12, 9.97, 39.81], [1.24, 7.26, 39.86], [1.24, 7.26, 37.84], [1.92, 9.3, 37.84], [-0.8, 7.94, 37.84], [-0.12, 9.97, 35.82], [1.24, 7.26, 35.82], [1.24, 7.26, 33.79], [1.92, 9.3, 33.79], [-0.8, 7.94, 33.79], [-0.12, 9.97, 31.77], [1.24, 7.26, 31.77], [1.25, 7.24, 29.76], [1.94, 9.32, 29.71], [-0.73, 7.91, 29.78], [-0.16, 10.05, 27.95], [1.4, 7.25, 27.68], [1.5, 7.77, 25.7], [1.4, 9.73, 25.87], [-0.52, 7.53, 25.66], [3.95, 8.62, 43.7], [5.3, 5.91, 43.89], [5.3, 5.91, 41.89], [-0.8, 1.16, 41.86], [3.27, 6.58, 41.86], [3.95, 8.62, 39.81], [5.31, 5.91, 39.86], [5.3, 5.91, 37.84], [-0.8, 1.16, 37.84], [3.27, 6.59, 37.84], [3.95, 8.62, 35.82], [5.3, 5.91, 35.82], [5.3, 5.91, 33.79], [-0.8, 1.16, 33.79], [3.27, 6.59, 33.79], [3.95, 8.62, 31.77], [5.3, 5.91, 31.77], [5.27, 5.9, 29.76], [-0.82, 1.16, 29.7], [3.26, 6.62, 29.83], [3.89, 8.55, 27.99], [5.03, 5.84, 27.74], [5.23, 5.77, 25.74], [-0.79, 1.01, 25.78], [3.2, 6.58, 25.58], [2.59, 4.55, 43.7], [-2.83, 8.62, 43.89], [-2.83, 8.62, 41.89], [-2.15, 10.65, 41.86], [1.91, 2.52, 41.86], [2.59, 4.55, 39.81], [-2.83, 8.62, 39.86], [-2.83, 8.62, 37.84], [-2.15, 10.65, 37.84], [1.92, 2.52, 37.84], [2.59, 4.55, 35.82], [-2.83, 8.62, 35.82], [-2.83, 8.62, 33.79], [-2.15, 10.65, 33.79], [1.92, 2.52, 33.79], [2.59, 4.55, 31.77], [-2.83, 8.62, 31.77], [-2.81, 8.6, 29.76], [-2.18, 10.63, 29.77], [1.91, 2.51, 29.62], [2.48, 4.44, 27.55], [-2.54, 8.43, 27.75], [-2.45, 8.46, 25.69], [-1.73, 10.47, 25.74], [-4.27, 9.27, 25.72]], "relaxed_positions_A": [[-1.69, 5.08, 6.51], [3.39, 10.16, 6.54], [3.39, 10.17, 8.88], [-1.7, 5.08, 8.89], [-1.69, 5.08, 11.27], [-3.39, 3.39, 11.27], [-3.39, 3.39, 13.66], [-1.69, 5.08, 13.66], [-1.69, 5.08, 16.06], [-3.39, 3.39, 16.06], [-3.39, 3.39, 18.46], [-1.69, 5.08, 18.46], [-1.71, 5.12, 20.76], [3.33, 10.11, 20.87], [-3.18, 3.34, 23.22], [-1.78, 5.07, 22.95], [-1.69, 8.47, 6.51], [-3.39, 6.78, 6.54], [-3.39, 6.78, 8.88], [-1.7, 8.47, 8.89], [-1.69, 8.47, 11.27], [-3.39, 6.78, 11.27], [-3.39, 6.78, 13.66], [-1.69, 8.47, 13.66], [-1.69, 8.47, 16.06], [-3.39, 6.78, 16.06], [-3.39, 6.78, 18.46], [-1.69, 8.47, 18.46], [-1.71, 8.52, 20.96], [-3.42, 6.77, 20.84], [-3.42, 6.73, 23.21], [-1.97, 8.53, 23.57], [-5.08, 8.47, 6.51], [-0.0, 13.55, 6.54], [0.0, 13.56, 8.88], [1.69, 1.69, 8.89], [1.69, 1.69, 11.27], [0.0, 0.0, 11.27], [0.0, 0.0, 13.66], [1.69, 1.69, 13.66], [1.69, 1.69, 16.06], [0.0, 0.0, 16.06], [0.0, 0.0, 18.46], [1.69, 1.69, 18.46], [-5.04, 8.47, 20.79], [0.02, 13.5, 20.91], [0.11, 0.25, 23.46], [1.67, 1.73, 23.0], [1.7, 5.08, 6.51], [-0.0, 3.39, 6.54], [0.0, 3.39, 8.88], [1.69, 5.08, 8.89], [1.69, 5.08, 11.27], [0.0, 3.39, 11.27], [0.0, 3.39, 13.66], [1.69, 5.08, 13.66], [1.69, 5.08, 16.06], [0.0, 3.39, 16.06], [0.0, 3.39, 18.46], [1.69, 5.08, 18.46], [1.74, 5.12, 20.77], [0.01, 3.41, 20.72], [0.11, 3.51, 22.95], [1.77, 5.17, 22.97], [1.7, 8.47, 6.51], [-0.0, 6.78, 6.54], [0.0, 6.78, 8.88], [1.69, 8.47, 8.89], [1.69, 8.47, 11.27], [0.0, 6.78, 11.27], [0.0, 6.78, 13.66], [1.69, 8.47, 13.66], [1.69, 8.47, 16.06], [0.0, 6.78, 16.06], [0.0, 6.78, 18.46], [1.69, 8.47, 18.46], [1.63, 8.46, 20.9], [-0.04, 6.83, 20.87], [-0.14, 6.46, 23.46], [1.57, 8.18, 23.63], [1.7, 11.86, 6.51], [-0.0, 10.16, 6.54], [0.0, 10.17, 8.88], [1.69, 11.86, 8.89], [1.69, 11.86, 11.27], [0.0, 10.17, 11.27], [0.0, 10.17, 13.66], [1.69, 11.86, 13.66], [-5.08, 5.08, 16.06], [0.0, 10.17, 16.06], [0.0, 10.17, 18.46], [1.69, 11.86, 18.46], [1.67, 11.82, 20.89], [-0.01, 10.17, 20.99], [-0.07, 10.17, 23.93], [-4.87, 4.88, 23.62], [-1.69, 11.86, 6.51], [-3.39, 10.16, 6.54], [-3.39, 10.17, 8.88], [5.08, 5.08, 8.89], [5.08, 5.08, 11.27], [3.39, 3.39, 11.27], [3.39, 3.39, 13.66], [5.08, 5.08, 13.66], [5.08, 5.08, 16.06], [3.39, 3.39, 16.06], [3.39, 3.39, 18.46], [5.08, 5.08, 18.46], [-1.67, 11.85, 20.91], [-3.33, 10.2, 20.83], [3.07, 3.42, 23.6], [5.2, 5.42, 23.68], [5.08, 8.47, 6.51], [3.39, 6.78, 6.54], [3.39, 6.78, 8.88], [5.08, 8.47, 8.89], [5.08, 8.47, 11.27], [3.39, 6.78, 11.27], [3.39, 6.78, 13.66], [5.08, 8.47, 13.66], [-1.69, 1.69, 16.06], [3.39, 6.78, 16.06], [3.39, 6.78, 18.46], [5.08, 8.47, 18.46], [-1.66, 1.68, 20.82], [3.43, 6.82, 20.87], [3.37, 6.76, 23.23], [-1.51, 1.85, 23.17], [-5.55, 7.25, 43.67], [-4.19, 4.53, 43.86], [-4.19, 4.53, 41.86], [-3.52, 6.57, 41.83], [0.55, 11.99, 41.83], [-5.55, 7.24, 39.79], [-4.19, 4.53, 39.83], [-4.19, 4.53, 37.81], [-3.51, 6.57, 37.81], [0.55, 11.99, 37.81], [-5.55, 7.24, 35.79], [-4.19, 4.53, 35.79], [-4.19, 4.53, 33.77], [-3.51, 6.57, 33.77], [0.55, 11.99, 33.77], [-5.55, 7.24, 31.74], [-4.19, 4.53, 31.74], [-4.19, 4.59, 29.73], [-3.5, 6.59, 29.81], [0.52, 12.01, 29.73], [-5.41, 7.41, 27.58], [-4.13, 4.75, 27.73], [-4.4, 4.74, 25.7], [-3.32, 6.5, 25.6], [0.49, 12.28, 25.88], [-1.48, 5.89, 43.67], [-0.13, 3.18, 43.86], [-0.13, 3.18, 41.86], [0.55, 5.21, 41.83], [-2.16, 3.85, 41.83], [-1.48, 5.89, 39.79], [-0.12, 3.18, 39.83], [-0.13, 3.18, 37.81], [0.55, 5.21, 37.81], [-2.16, 3.86, 37.81], [-1.48, 5.89, 35.79], [-0.13, 3.18, 35.79], [-0.13, 3.18, 33.77], [0.55, 5.21, 33.77], [-2.16, 3.86, 33.77], [-1.48, 5.89, 31.74], [-0.13, 3.18, 31.74], [-0.14, 3.17, 29.71], [0.56, 5.19, 29.65], [-2.17, 3.85, 29.75], [-1.45, 5.86, 27.69], [-0.28, 3.16, 27.66], [-0.83, 2.93, 25.71], [0.2, 4.44, 25.13], [-2.75, 3.44, 25.62], [-0.13, 9.96, 43.67], [1.23, 7.24, 43.86], [1.23, 7.24, 41.86], [1.91, 9.28, 41.83], [-0.8, 7.92, 41.83], [-0.13, 9.96, 39.79], [1.23, 7.24, 39.83], [1.23, 7.24, 37.81], [1.91, 9.28, 37.81], [-0.8, 7.92, 37.81], [-0.13, 9.96, 35.79], [1.23, 7.24, 35.79], [1.23, 7.24, 33.77], [1.91, 9.28, 33.77], [-0.8, 7.92, 33.77], [-0.13, 9.96, 31.74], [1.23, 7.24, 31.74], [1.24, 7.22, 29.72], [1.93, 9.31, 29.71], [-0.74, 7.89, 29.79], [-0.17, 10.04, 27.92], [1.39, 7.22, 27.67], [1.5, 7.75, 25.68], [1.4, 9.72, 25.88], [-0.53, 7.52, 25.67], [3.94, 8.6, 43.67], [5.3, 5.89, 43.86], [5.3, 5.89, 41.86], [-0.8, 1.14, 41.83], [3.26, 6.56, 41.83], [3.94, 8.6, 39.79], [5.3, 5.89, 39.83], [5.3, 5.89, 37.81], [-0.8, 1.14, 37.81], [3.26, 6.57, 37.81], [3.94, 8.6, 35.79], [5.3, 5.89, 35.79], [5.3, 5.89, 33.77], [-0.8, 1.14, 33.77], [3.26, 6.57, 33.77], [3.94, 8.6, 31.74], [5.3, 5.89, 31.74], [5.26, 5.88, 29.73], [-0.84, 1.14, 29.7], [3.25, 6.6, 29.85], [3.89, 8.53, 27.95], [4.98, 5.81, 27.73], [5.24, 5.75, 25.74], [-0.8, 0.97, 25.83], [3.21, 6.6, 25.6], [2.58, 4.54, 43.67], [-2.84, 8.6, 43.86], [-2.84, 8.6, 41.86], [-2.16, 10.63, 41.83], [1.91, 2.5, 41.83], [2.58, 4.53, 39.79], [-2.84, 8.6, 39.83], [-2.84, 8.6, 37.81], [-2.16, 10.63, 37.81], [1.91, 2.5, 37.81], [2.59, 4.53, 35.79], [-2.84, 8.6, 35.79], [-2.84, 8.6, 33.77], [-2.16, 10.63, 33.77], [1.91, 2.5, 33.77], [2.59, 4.53, 31.74], [-2.84, 8.6, 31.74], [-2.81, 8.59, 29.73], [-2.18, 10.61, 29.79], [1.9, 2.5, 29.62], [2.45, 4.43, 27.47], [-2.54, 8.42, 27.74], [-2.45, 8.46, 25.67], [-1.72, 10.45, 25.74], [-4.26, 9.27, 25.7]], "largest_force_eV_per_A": 0.043}, "notes_on_the_results": {"warnings": ["The slab of BaSnO₃ carries a field, by which its levels are put 0.18 eV lower at the interface than in its middle. The values are less sure for that.", "Alone, the slab of BaSnO₃ has states deep in its gap, as a face that isn't fully reconstructed does. Its bare levels, the dipole and the work may therefore be far from a real surface's, and so may the line-up where the crystals hardly bond.", "The crystals have begun to react or mix, and the values include that. These atoms have lost at least half of their shortest bonds to their own crystal, and are bonded to the other: 2 O of BaSnO₃ (from Sn to Ca)."]}, "run_times": ["structure search with the learned potential PET-MAD and D3 (253 atoms): 816 s on 16 vCPUs (AMD EPYC).", "r²SCAN+rVV10 potentials and edges of a bulk crystal in our DFT code, 2 runs (2 to 5 atoms): 4 to 8 s each on 16 vCPUs (AMD EPYC).", "HSE06 band edges of a bulk crystal in our DFT code, 2 runs (2 to 5 atoms): 6 to 9 s each on 16 vCPUs (AMD EPYC).", "r²SCAN+rVV10 relaxation of a slab in our DFT code, 5 runs (125 to 253 atoms): 55 to 1,011 s each on 16 vCPUs (AMD EPYC).", "r²SCAN+rVV10 single point of a slab in our DFT code, 5 runs (125 to 253 atoms): 32 to 332 s each on 16 vCPUs (AMD EPYC, Intel Xeon)."]}